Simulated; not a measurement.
{"material": "F-43m BP(110) on F-43m AlP(110)", "family": "junctions of semiconductors and insulators", "design": {"substrate": "AlP", "film": "BP", "fit": 1}, "method": "One abrupt interface between two stoichiometric slabs in vacuum, at 0 K, with the film strained to the substrate. Indices are on the axes of each space group's standard setting. Each crystal was relaxed beforehand in r²SCAN+rVV10 in VASP. The learned potential PET-MAD ranked its faces and endings, and with D3 chose the arrangement, and but for magnetic metals and some other magnets set the film's thinning and inner displacements and each slab's far face, which DFT holds as they are. r²SCAN+rVV10 in our DFT code (PAW, 480 eV, dipole correction) relaxed up to 6 Å on each side of the interface, and the same atoms of each slab alone, for up to three pairs of endings. The values are those of the pair with the highest work of separation less the cost of its two cuts, which is the potential's less what the bare slabs gain in DFT. Band edges are those of the unstrained bulk crystals in HSE06, plus any spin–orbit shift from r²SCAN in VASP, lined up by the atoms' potentials in each slab's middle, and followed to the interface along any field there.", "check_against_measurements": {"summary": "The valence offsets were compared with published measurements on 103 pairs, whatever face was measured, and the conduction offsets on 40, many of them derived from measured gaps. They were 0.91 and 0.93 eV off (root mean square). Half of the valence offsets were within 0.38 eV, but 19 missed by over 1 eV, and the worst by 3.9 eV. Sorted afterwards, those with a face that is said to be made neutral by a partly filled plane, or with a warning of a field, did no better than predicting no change, and those with a gap of over 6 eV were about 1.2 eV off. The work and the dipole are unchecked. About a fifth of the library was added after this comparison: most of its magnets, ordered alloys and semimetals, every crystal of over 24 atoms, and those with Pr, Nd or a noble gas.", "properties": {"valence offset": {"bar": "missed, with a mean error in a change of 0.92 eV, against a bar of 0.35 and 1.76 for predicting no change", "least_change_taken_as_resolved": "0.95 eV"}, "conduction offset": {"bar": "missed, with a mean error in a change of 0.70 eV, against a bar of 0.35 and 1.42 for predicting no change", "least_change_taken_as_resolved": "0.95 eV"}}}, "known_limit": "Our DFT code often warns that a k-mesh, which is shifted off Γ, lacks the crystal's symmetry. For 107 bulk crystals with that warning, the HSE06 gaps were within 0.1 eV of VASP's. Its effect on the slabs is untested.", "warnings": ["Nothing tests how far the two crystals would react in time, or whether this interface could be grown. Other faces, endings or oxygen contents can give very different values."], "substrate": {"formula": "AlP", "space_group": "F-43m", "lattice_lengths_A": [5.464, 5.464, 5.464], "face": "(110)", "cells_in_the_ending": 1, "outer_planes_before_relaxing": "AlP, AlP at 1.9 Å", "on_the_relaxed_bare_face": "each element's outermost atom lies at a depth of 0.0 Å for P and 0.6 Å for Al", "hse06_gap_eV": 2.27, "r2scan_rvv10_gap_without_spin_orbit_coupling_eV": 1.86, "spin_orbit_coupling_included": false, "bare_ionisation_energy_eV": 6.28, "bare_electron_affinity_eV": 4.02}, "film": {"formula": "BP", "space_group": "F-43m", "lattice_lengths_A": [4.527, 4.527, 4.527], "face": "(110)", "cells_in_the_ending": 1, "outer_planes_before_relaxing": "BP, BP at 1.6 Å", "on_the_relaxed_bare_face": "each element's outermost atom lies at a depth of 0.0 Å for P and 0.5 Å for B", "note": "The lattice lengths are the unstrained crystal's, and the bare levels the strained film's.", "hse06_gap_eV": 1.95, "r2scan_rvv10_gap_without_spin_orbit_coupling_eV": 1.38, "spin_orbit_coupling_included": false, "bare_ionisation_energy_eV": 5.97, "bare_electron_affinity_eV": 4.02}, "fit": "3 cells of BP(110) on 2 of AlP(110), with [1-1-2] along [001], in 42.2 Å² and 124 atoms; the film is strained by −1.5% and −1.5% in the plane and +0.6% along its normal", "values": {"valence_offset_eV": 1.21, "conduction_offset_eV": 0.9, "work_of_separation_J_per_m2": 1.84, "shortest_distance_across_A": 1.96, "interface_dipole_eV": 0.9, "alignment": "staggered (type II), with the lower conduction edge in AlP and the higher valence edge in BP"}, "standard_errors": {}, "definitions": {"valence_offset_eV": "The film's valence edge less the substrate's.", "conduction_offset_eV": "The film's conduction edge less the substrate's.", "work_of_separation_J_per_m2": "The energy to part the interface into two relaxed slabs, with the film still strained.", "shortest_distance_across_A": "The shortest distance between an atom of the substrate and one of the film.", "interface_dipole_eV": "How far joining raises the film's levels against the substrate's, from where a common vacuum level puts them."}, "search": ["the learned potential PET-MAD, with D3's dispersion, relaxed 32 placings, and has a work of separation of 1.82 J/m² for this one", "AlP ends, before relaxing and in one cell of its face, in AlP, AlP at 1.9 Å", "BP ends, before relaxing and in one cell of its face, in BP, BP at 1.6 Å"], "other_endings": [], "bonding": "shortest distance across 1.96 Å (B–P, the film's atom first); contacts within 1.17 times their covalent radii and 0.7 Å of both atoms' shortest: B–P 4.7 per nm² at 1.96–2.11 Å, B–Al 2.4 per nm² at 2.17 Å, P–Al 4.7 per nm² at 2.28–2.51 Å, P–P 2.4 per nm² at 2.33 Å", "structure": {"cell_A": [[0.0, 5.464, 0.0], [-7.727, 0.0, 0.0], [0.0, 0.0, 53.76]], "symbols": "Al P Al P Al P Al P Al P Al P Al P Al P Al P Al P Al P Al P Al P Al P Al P Al P Al P Al P Al P Al P B P B P B P B P B P B P B P B P B P B P B P B P B P B P B P B P B P B P B P B P B P B P B P B P B P B P B P B P B P B P B P B P B P B P B P B P B P B P B P B P B P B P", "substrate_atoms": 40, "positions_from_the_learned_potential_A": [[-1.94, 2.33, 7.33], [-3.87, 1.22, 6.72], [-3.86, 0.0, 8.74], [-1.93, 4.1, 8.84], [-1.93, 2.72, 10.78], [-3.86, 1.34, 10.74], [-3.86, 0.0, 12.68], [-1.93, 4.1, 12.68], [-1.93, 2.73, 14.61], [-3.86, 1.37, 14.61], [-3.86, 0.0, 16.55], [-1.93, 4.1, 16.55], [-1.93, 2.73, 18.48], [-3.86, 1.37, 18.48], [-3.85, 5.44, 20.4], [-1.91, 4.1, 20.38], [-1.97, 2.78, 22.31], [-3.85, 1.42, 22.26], [-3.43, 0.8, 24.47], [-2.06, 4.39, 24.07], [-5.8, 2.33, 7.33], [-0.0, 1.22, 6.72], [-0.0, 0.0, 8.74], [-5.8, 4.1, 8.84], [-5.79, 2.72, 10.78], [-7.73, 1.34, 10.74], [0.0, 0.0, 12.68], [-5.8, 4.1, 12.68], [-5.8, 2.73, 14.61], [0.0, 1.37, 14.61], [0.0, 0.0, 16.55], [-5.8, 4.1, 16.55], [-5.8, 2.73, 18.48], [0.0, 1.37, 18.48], [-0.0, 5.46, 20.37], [-5.81, 4.1, 20.47], [-5.82, 2.59, 22.31], [-0.04, 1.31, 22.32], [-7.59, 5.11, 24.02], [-6.21, 3.19, 24.58], [-0.02, 4.67, 46.55], [-7.0, 2.99, 47.04], [-7.6, 2.14, 45.29], [-6.95, 0.33, 45.26], [-7.6, 4.87, 43.64], [-6.97, 3.04, 43.66], [-7.6, 2.14, 42.04], [-6.96, 0.31, 42.04], [-7.6, 4.87, 40.44], [-6.96, 3.04, 40.44], [-7.6, 2.14, 38.83], [-6.96, 0.31, 38.83], [-7.6, 4.87, 37.22], [-6.96, 3.04, 37.22], [-7.6, 2.14, 35.61], [-6.96, 0.31, 35.61], [-7.6, 4.87, 34.0], [-6.96, 3.04, 34.0], [-7.6, 2.14, 32.39], [-6.96, 0.31, 32.39], [-7.6, 4.88, 30.78], [-6.96, 3.05, 30.79], [-7.61, 2.16, 29.19], [-6.97, 0.33, 29.17], [-7.6, 4.92, 27.54], [-6.99, 3.09, 27.61], [-7.5, 2.24, 25.95], [-6.85, 0.46, 26.0], [-2.6, 1.03, 46.55], [-1.85, 4.81, 47.04], [-2.45, 3.96, 45.29], [-1.8, 2.15, 45.26], [-2.45, 1.23, 43.64], [-1.81, 4.86, 43.66], [-2.45, 3.96, 42.04], [-1.81, 2.13, 42.04], [-2.45, 1.23, 40.44], [-1.81, 4.86, 40.44], [-2.45, 3.96, 38.83], [-1.81, 2.13, 38.83], [-2.45, 1.23, 37.22], [-1.81, 4.86, 37.22], [-2.45, 3.96, 35.61], [-1.81, 2.13, 35.61], [-2.45, 1.23, 34.0], [-1.81, 4.86, 34.0], [-2.45, 3.96, 32.39], [-1.81, 2.13, 32.39], [-2.45, 1.22, 30.78], [-1.81, 4.86, 30.77], [-2.45, 3.94, 29.15], [-1.81, 2.11, 29.18], [-2.41, 1.21, 27.57], [-1.84, 4.82, 27.49], [-2.55, 3.79, 25.86], [-1.81, 2.04, 25.89], [-5.17, 2.85, 46.55], [-4.43, 1.17, 47.04], [-5.03, 0.32, 45.29], [-4.38, 3.97, 45.26], [-5.03, 3.05, 43.64], [-4.39, 1.22, 43.66], [-5.03, 0.32, 42.04], [-4.39, 3.95, 42.04], [-5.03, 3.05, 40.44], [-4.39, 1.22, 40.44], [-5.03, 0.32, 38.83], [-4.39, 3.95, 38.83], [-5.03, 3.05, 37.22], [-4.39, 1.22, 37.22], [-5.03, 0.32, 35.61], [-4.39, 3.95, 35.61], [-5.03, 3.05, 34.0], [-4.39, 1.22, 34.0], [-5.03, 0.32, 32.39], [-4.39, 3.95, 32.39], [-5.03, 3.05, 30.79], [-4.39, 1.22, 30.79], [-5.02, 0.32, 29.18], [-4.38, 3.96, 29.19], [-5.06, 3.03, 27.62], [-4.35, 1.22, 27.58], [-4.93, 0.36, 25.97], [-4.55, 3.94, 26.0]], "relaxed_positions_A": [[-1.94, 2.33, 7.33], [-3.87, 1.22, 6.72], [-3.86, 0.0, 8.74], [-1.93, 4.1, 8.84], [-1.93, 2.72, 10.78], [-3.86, 1.34, 10.74], [-3.86, 0.0, 12.68], [-1.93, 4.1, 12.68], [-1.93, 2.73, 14.61], [-3.86, 1.37, 14.61], [-3.86, 0.0, 16.55], [-1.93, 4.1, 16.55], [-1.93, 2.73, 18.48], [-3.86, 1.37, 18.48], [-3.84, 5.43, 20.41], [-1.9, 4.09, 20.39], [-1.95, 2.78, 22.35], [-3.84, 1.43, 22.25], [-3.46, 0.83, 24.48], [-2.09, 4.41, 24.09], [-5.8, 2.33, 7.33], [-0.0, 1.22, 6.72], [-0.0, 0.0, 8.74], [-5.8, 4.1, 8.84], [-5.79, 2.72, 10.78], [-7.73, 1.34, 10.74], [0.0, 0.0, 12.68], [-5.8, 4.1, 12.68], [-5.8, 2.73, 14.61], [0.0, 1.37, 14.61], [0.0, 0.0, 16.55], [-5.8, 4.1, 16.55], [-5.8, 2.73, 18.48], [0.0, 1.37, 18.48], [0.0, 5.46, 20.38], [-5.8, 4.09, 20.46], [-5.81, 2.6, 22.33], [-0.03, 1.3, 22.33], [-7.6, 5.09, 24.04], [-6.21, 3.18, 24.6], [-0.03, 4.68, 46.58], [-7.01, 3.0, 47.07], [-7.61, 2.15, 45.32], [-6.96, 0.33, 45.29], [-7.61, 4.88, 43.67], [-6.97, 3.05, 43.69], [-7.61, 2.15, 42.08], [-6.97, 0.32, 42.08], [-7.61, 4.88, 40.47], [-6.97, 3.05, 40.47], [-7.61, 2.15, 38.86], [-6.97, 0.32, 38.86], [-7.61, 4.88, 37.25], [-6.97, 3.05, 37.25], [-7.61, 2.15, 35.64], [-6.97, 0.32, 35.64], [-7.61, 4.88, 34.03], [-6.97, 3.05, 34.03], [-7.61, 2.15, 32.42], [-6.97, 0.32, 32.42], [-7.61, 4.89, 30.81], [-6.97, 3.06, 30.82], [-7.62, 2.16, 29.22], [-6.98, 0.34, 29.2], [-7.61, 4.92, 27.57], [-6.99, 3.1, 27.63], [-7.51, 2.25, 25.97], [-6.86, 0.46, 26.03], [-2.61, 1.03, 46.58], [-1.86, 4.82, 47.07], [-2.46, 3.97, 45.32], [-1.81, 2.16, 45.29], [-2.46, 1.23, 43.67], [-1.82, 4.87, 43.69], [-2.46, 3.97, 42.08], [-1.82, 2.14, 42.08], [-2.46, 1.24, 40.47], [-1.82, 4.87, 40.47], [-2.46, 3.97, 38.86], [-1.82, 2.14, 38.86], [-2.46, 1.24, 37.25], [-1.82, 4.87, 37.25], [-2.46, 3.97, 35.64], [-1.82, 2.14, 35.64], [-2.46, 1.24, 34.03], [-1.82, 4.87, 34.03], [-2.46, 3.97, 32.42], [-1.82, 2.14, 32.42], [-2.46, 1.23, 30.81], [-1.82, 4.86, 30.8], [-2.46, 3.95, 29.17], [-1.82, 2.12, 29.2], [-2.42, 1.21, 27.59], [-1.85, 4.83, 27.52], [-2.57, 3.8, 25.89], [-1.81, 2.05, 25.92], [-5.18, 2.86, 46.58], [-4.44, 1.17, 47.07], [-5.03, 0.33, 45.32], [-4.39, 3.98, 45.29], [-5.04, 3.05, 43.67], [-4.4, 1.22, 43.69], [-5.04, 0.32, 42.08], [-4.4, 3.96, 42.08], [-5.04, 3.06, 40.47], [-4.4, 1.23, 40.47], [-5.04, 0.32, 38.86], [-4.4, 3.96, 38.86], [-5.04, 3.06, 37.25], [-4.4, 1.23, 37.25], [-5.04, 0.32, 35.64], [-4.4, 3.96, 35.64], [-5.04, 3.06, 34.03], [-4.4, 1.23, 34.03], [-5.04, 0.32, 32.42], [-4.4, 3.96, 32.42], [-5.03, 3.05, 30.82], [-4.4, 1.23, 30.82], [-5.03, 0.32, 29.21], [-4.39, 3.96, 29.22], [-5.07, 3.03, 27.65], [-4.36, 1.23, 27.61], [-4.94, 0.36, 26.0], [-4.55, 3.95, 26.04]], "largest_force_eV_per_A": 0.016}, "run_times": ["structure search with the learned potential PET-MAD and D3 (124 atoms): 252 s on 16 vCPUs (AMD EPYC).", "r²SCAN+rVV10 potentials and edges of a bulk crystal in our DFT code, 2 runs (2 atoms): 6 to 12 s each on 16 vCPUs (AMD EPYC, Intel Xeon).", "HSE06 band edges of a bulk crystal in our DFT code, 2 runs (2 atoms): 4 to 7 s each on 16 vCPUs (AMD EPYC, Intel Xeon).", "r²SCAN+rVV10 relaxation of a slab in our DFT code, 3 runs (40 to 124 atoms): 24 to 117 s each on 16 vCPUs (AMD EPYC).", "r²SCAN+rVV10 single point of a slab in our DFT code, 3 runs (40 to 124 atoms): 12 to 83 s each on 16 vCPUs (AMD EPYC, Intel Xeon)."]}